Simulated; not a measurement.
{"formula": "MnPd4Pt", "space_group": "Cmmm", "property": "magnetic ground state among collinear orders", "method": {"name": "r²SCAN", "program": "dft", "known_error": "On metals of V to Ni other than oxides and halides in our tests, it told rightly whether a magnet has a net moment or is an antiferromagnet in 82 of 96, made strong magnets' net moments 14% too large on average, and gave moments to 13 of 22 that have no magnetic order. Its competing phases and elements may have used any of our builds. Put on one zero, their energies agreed within 0.13 meV per atom in nine of ten, but about one magnetic run in fifty ended in another state."}, "notes": ["The moments are spins alone, and a site's is that within a sphere whose radius is about 0.4 of its atom's shortest bond.", "A label such as Pd1 counts that element's sites, in the structure's order.", "The values with spin–orbit coupling rest on a further run, with no atom moved and the spins started along c. All the others leave it out.", "Moments that are too large can reverse the polarisation's sign, as they do in iron.", "In our tests r²SCAN made most magnetic metals' net moments too large, a few by over half. A weak moment can be several times too large, and even a large one may not be real."], "caution": "Some of these results are doubtful; see the notes after them.", "structure": {"cell": {"a": 3.885, "b": 11.749, "c": 3.919}, "sites": [["Mn", "2a", 0, 0, 0], ["Pd", "4i", 0, 0.3363, 0], ["Pd", "4j", 0, 0.166, 0.5], ["Pt", "2c", 0.5, 0, 0.5]], "relaxed_in": "r²SCAN", "starting_structure": "a guess, made by putting other elements into another crystal's structure, and relaxing or resizing it with learned potentials"}, "values": {"magnetic_order": "ferromagnetic", "kind_of_order_is_decided_in_this_method": true, "net_moment_μB_per_formula_unit": 5.69, "magnetisation_T": 0.74, "site_moments_μB": {"Mn": 4.14, "Pd1": 0.31, "Pd2": 0.28, "Pt": 0.36}, "spin_polarisation_at_fermi_level_percent": -18, "with_spin_orbit": {"sizes_of_spin_moments_μB": {"Mn": 4.12, "Pd": 0.24, "Pt": 0.29}, "net_spin_moment_μB_per_formula_unit": 5.36}, "without_it_on_the_same_k_points": {"sizes_of_spin_moments_μB": {"Mn": 4.13, "Pd": 0.26, "Pt": 0.32}, "net_spin_moment_μB_per_formula_unit": 5.47}, "list_of_orders": [{"order": "parallel spins", "energy_meV_per_magnetic_atom": 0}, {"order": "spins opposed in none of the Mn–Mn pairs at 3.89 Å, none at 3.92 Å and half at 6.19 Å", "energy_meV_per_magnetic_atom": 17.1}, {"order": "spins opposed in none of the Mn–Mn pairs at 3.89 Å, none at 3.92 Å and all at 6.19 Å", "energy_meV_per_magnetic_atom": 18.4}, {"order": "spins opposed in all of the Mn–Mn pairs at 3.89 Å, none at 3.92 Å and half at 6.19 Å", "energy_meV_per_magnetic_atom": 45}]}, "ground_state": {"method": "r²SCAN", "program": "dft", "energy_above_hull_meV_per_atom": 0}, "notes_on_the_results": {"notes": ["By their coarse meshes of k-points, the list's energies can be several meV off.", "The polarisation is averaged over about 0.1 eV, and is negative since it favours the minority spin.", "This is the lowest state found from eight collinear starts. The list's distances and energies, per Mn, are from rougher runs with fewer k-points, on the structure relaxed from parallel spins. With the two compared states relaxed and with the full k-points, the best other state (spins opposed in none of the pairs at 3.89 Å, none at 3.92 Å and all at 6.19 Å) lies 10.9 meV per Mn higher. The list leaves out further states, from +50 up."]}}